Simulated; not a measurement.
{"formula": "La2MgTe4", "space_group": "I-42d", "property": "orbital make-up of the electronic states", "method": {"name": "r²SCAN+rVV10, with Löwdin's projections of the states", "program": "our DFT code", "known_error": "In our tests on 61 crystals, our DFT code and VASP agreed within 0.05 eV on a centre and 1 point on a share nine times in ten, but another choice of orbitals often changes a share by 10 to 60% of itself, and typically moves a centre by 0.1 eV, or by 0.3 for an early metal's d and 0.7 for a metal's p."}, "notes": ["Our DFT code projects the states on free atoms' orbitals, made orthogonal by Löwdin's method, and our own script averages over energy, so counts and shares are approximate.", "A shell's centre is the mean energy of the middle 80% of its filled states, over all its element's atoms, and its marks are the means around their 10% and 90% points. Its count includes its share of the bonds, so a formally empty shell has one too.", "Energies are from the valence-band top, and states are counted down to −12 eV, or −17 for La 5d, Te 5s and Te 5p. A shell may have gaps between its marks, so its centre is a mean and needn't be a level. Weight in a distant band can pull a mark far out, and the centre too.", "The shares of the highest filled and the lowest empty state are means over any states that are degenerate with them. Those within 0.3 eV can differ, since a flatter band nearby can outweigh that state.", "The rest of the states lies in shells that aren't named, such as most elements' outer s, or in no orbital, as between the atoms. Most metals' empty p shells aren't projected on, so their neighbours' counts and shares take in part of that weight.", "The d shell of La is wide enough to take in part of the neighbours' states, so its weight in the filled states can be too high.", "The f shell of La is empty in the free atom, so its count is mixed in from other states, and its weight in the filled states depends much on the projection.", "r²SCAN puts the empty f levels of La too low, so their share of the lowest empty states can be too high.", "These states are calculated without spin–orbit coupling, which would split Te 5p.", "The remaining notes are on the crystal's structure and ground state.", "The gap in r²SCAN+rVV10 is typically 20 to 30% too narrow, by our tests.", "With spin–orbit coupling a gap in r²SCAN+rVV10 is usually too narrow, so it needn't be nearer the real one than the gap without."], "structure": {"cell": {"a": 9.357, "c": 10.041}, "sites": [["Mg", "4a", 0, 0, 0], ["La", "8d", 0.379, 0.25, 0.125], ["Te", "16e", 0.0692, 0.1986, 0.3058]], "relaxed_in": "r²SCAN+rVV10", "starting_structure": "a guess, made by putting other elements into a known structure and scaling its cell"}, "values": {"filled_shells": {"La 5d": {"electrons_per_atom": 1.9, "centre_eV": null, "lower_mark_eV": null, "upper_mark_eV": -0.9}, "La 4f": {"electrons_per_atom": 0.2, "centre_eV": -1.35, "lower_mark_eV": -4.0, "upper_mark_eV": -0.3}, "Te 5s": {"electrons_per_atom": 1.7, "centre_eV": -10.53, "lower_mark_eV": -11.1, "upper_mark_eV": -9.4}, "Te 5p": {"electrons_per_atom": 4.7, "centre_eV": -2.16, "lower_mark_eV": -3.8, "upper_mark_eV": -0.7}}, "shares_within_0.3_eV_of_the_valence_band_top_percent": {"Te 5p": 85, "La 5d": 6, "La 4f": 6, "the rest": 3}, "shares_within_0.3_eV_of_the_conduction_band_bottom_percent": {"La 5d": 67, "La 4f": 13, "Te 5p": 5, "Te 5s": 2, "the rest": 12}, "shares_of_the_highest_filled_state_percent": {"Te 5p": 90, "La 4f": 5, "La 5d": 3, "the rest": 2}, "shares_of_the_lowest_empty_state_percent": {"La 5d": 74, "La 4f": 6, "Te 5p": 3, "Te 5s": 3, "the rest": 15}}, "ground_state": {"method": "r²SCAN+rVV10", "program": "our DFT code", "energy_above_hull_meV_per_atom": 87, "magnetic_order": "none"}, "notes_on_the_results": {"notes": ["Part of La 5d lies far down, among the s bands, which pull its lower mark down to −9.1 eV, and can pull its centre too, which comes out at −2.80 eV, so neither is given as a value."]}, "run_times": {"this_property": ["Our DFT code, r²SCAN+rVV10 single point with density of states (14 atoms, 4×4×4 k-mesh, 9×9×9 k-mesh for the density of states): 56 s on 16 vCPUs (AMD EPYC)."]}}